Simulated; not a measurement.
{"series": "Re clusters on monolayer 1T-PtSe₂", "what_changes": "the number of atoms", "about": "These values are gathered from the members' own records, and the series may have further members that aren't given here. A pair of members is compared in the methods that have both. The methods disagree on it if two put it in opposite orders, each by more than any stated margin, and it's otherwise too close to tell if one is within that margin. Signs are counted likewise. A percentage is null where the mean size is within the margin. Agreement between methods doesn't show that they're right.", "quantities": [{"quantity": "heaped less flat, for the whole cluster (positive if flat is lower), in eV", "methods_and_checks": ["Slab DFT in our DFT code, on the lowest flat and heaped clusters that a search with learned potentials and DFT found. Each semilocal method relaxed those, and any hybrid's or VASP's values are single points. A positive binding is a gain. One that breaks or much stretches a bond of the slab counts as reacted, and is used only where no other was found, or where most clusters react. A cluster is heaped if an atom sits on top of others, or stands over 1.2 Å above one and clearly further from the slab, so an upright one counts. Any other is called flat, and can be tilted, puckered or even three-dimensional. Either may be a saddle. This method missed our own marks against measurements. In r²SCAN+rVV10, dimers' binding on metals had a median error of 47% (0.09 eV; always guessing the measured median gives 34%), too strong in 6 of 14, with the right sign in 10 of 11 changes over 0.1 eV. Lone atoms' binding, nearly all on metals, had a median error of 26% (0.53 eV; always guessing the measured median gives 15%), too strong in 21 of 26, with the right sign in 48 of 62 changes over 0.1 eV. Whether the flat cluster of six is the lower gave the observed wetting in 50 of 59 pairs, and wrongly said 'wets' in 9 and 'does not wet' in 0, while guessing that metals alone are wetted gets 50. No nitride, silica or passivated face was among these. The search can miss a form's lowest cluster, and the slab, its mesh or a sheet's cell can be too small. A search of twice the effort from another seed, on 25 random pairs whose surface mostly stays intact, ended over 0.1 eV lower for 8 of 129 structures and as much higher for 1 (by at most 1.2 eV, or 11% of that one's binding against free atoms). It found 6 forms that the first hadn't, and missed 3. With a denser mesh (and a metal one layer thicker) or a wider sheet, the binding per atom of 12 clusters of four against free atoms moved by at most 0.09 eV (2%). Heaped less flat moved by at most 0.11 eV (10% of its mean size), but for one case whose new search missed the lowest heap, by 2.0 eV."], "members": [{"member": "2 atoms", "note": "A reacted structure lies 4.7 eV lower in r²SCAN+rVV10. Its own record lists doubts.", "r²SCAN+rVV10": -0.38, "PBEsol": -0.12, "rev-vdW-DF2": -0.14, "HSE06+D3(BJ)": -0.5}, {"member": "3 atoms", "note": "Its flat form's atoms differ in height by 0.8 Å, so that form isn't a level layer. A reacted structure lies 5.2 eV lower in r²SCAN+rVV10. Its own record lists doubts.", "r²SCAN+rVV10": -0.55, "PBEsol": -0.96}, {"member": "5 atoms", "note": "Its flat form's atoms differ in height by 1.1 Å, so that form isn't a level layer. A reacted structure lies 6.1 eV lower in r²SCAN+rVV10. Its own record lists doubts.", "r²SCAN+rVV10": -1.62, "PBEsol": -1.99, "rev-vdW-DF2": -1.73}, {"member": "6 atoms", "note": "A reacted structure lies 8.4 eV lower in r²SCAN+rVV10. Its own record lists doubts.", "r²SCAN+rVV10": -3.44, "PBEsol": -3.94, "rev-vdW-DF2": -3.42, "HSE06+D3(BJ)": -3.7}], "agreement": {"margin": 0.05, "all methods": {"on_each_member's_sign": {"agree": 4, "disagree": 0}, "on_each_pair's_order": {"agree": 6, "disagree": 0}}, "PBEsol against r²SCAN+rVV10": {"on_each_member's_sign": {"agree": 4, "disagree": 0}, "on_each_pair's_order": {"agree": 6, "disagree": 0}, "mean_difference": -0.255, "mean_absolute_difference_as_percent_of_the_mean_size": 25.7, "mean_absolute_difference_in_changes_between_members_as_percent_of_their_mean_size": 22.6}, "rev-vdW-DF2 against r²SCAN+rVV10": {"on_each_member's_sign": {"agree": 3, "disagree": 0}, "on_each_pair's_order": {"agree": 3, "disagree": 0}, "mean_difference": 0.05, "mean_absolute_difference_as_percent_of_the_mean_size": 6.8, "mean_absolute_difference_in_changes_between_members_as_percent_of_their_mean_size": 11.4}, "HSE06+D3(BJ) against r²SCAN+rVV10": {"on_each_member's_sign": {"agree": 2, "disagree": 0}, "on_each_pair's_order": {"agree": 1, "disagree": 0}, "mean_difference": -0.19, "mean_absolute_difference_as_percent_of_the_mean_size": 9.9, "mean_absolute_difference_in_changes_between_members_as_percent_of_their_mean_size": 4.6}}}, {"quantity": "binding of the last atom, against a lone adatom, in eV", "methods_and_checks": ["Slab DFT in our DFT code, on the lowest flat and heaped clusters that a search with learned potentials and DFT found. Each semilocal method relaxed those, and any hybrid's or VASP's values are single points. A positive binding is a gain. One that breaks or much stretches a bond of the slab counts as reacted, and is used only where no other was found, or where most clusters react. A cluster is heaped if an atom sits on top of others, or stands over 1.2 Å above one and clearly further from the slab, so an upright one counts. Any other is called flat, and can be tilted, puckered or even three-dimensional. Either may be a saddle. This method missed our own marks against measurements. In r²SCAN+rVV10, dimers' binding on metals had a median error of 47% (0.09 eV; always guessing the measured median gives 34%), too strong in 6 of 14, with the right sign in 10 of 11 changes over 0.1 eV. Lone atoms' binding, nearly all on metals, had a median error of 26% (0.53 eV; always guessing the measured median gives 15%), too strong in 21 of 26, with the right sign in 48 of 62 changes over 0.1 eV. Whether the flat cluster of six is the lower gave the observed wetting in 50 of 59 pairs, and wrongly said 'wets' in 9 and 'does not wet' in 0, while guessing that metals alone are wetted gets 50. No nitride, silica or passivated face was among these. The search can miss a form's lowest cluster, and the slab, its mesh or a sheet's cell can be too small. A search of twice the effort from another seed, on 25 random pairs whose surface mostly stays intact, ended over 0.1 eV lower for 8 of 129 structures and as much higher for 1 (by at most 1.2 eV, or 11% of that one's binding against free atoms). It found 6 forms that the first hadn't, and missed 3. With a denser mesh (and a metal one layer thicker) or a wider sheet, the binding per atom of 12 clusters of four against free atoms moved by at most 0.09 eV (2%). Heaped less flat moved by at most 0.11 eV (10% of its mean size), but for one case whose new search missed the lowest heap, by 2.0 eV."], "members": [{"member": "2 atoms", "note": "A reacted structure lies 4.7 eV lower in r²SCAN+rVV10. Its own record lists doubts.", "r²SCAN+rVV10": 2.05, "PBEsol": 1.96, "rev-vdW-DF2": 2.11, "HSE06+D3(BJ)": 2.19}, {"member": "3 atoms", "note": "Its flat form's atoms differ in height by 0.8 Å, so that form isn't a level layer. A reacted structure lies 5.2 eV lower in r²SCAN+rVV10. Its own record lists doubts.", "r²SCAN+rVV10": 3.17, "PBEsol": 3.69}, {"member": "6 atoms", "note": "A reacted structure lies 8.4 eV lower in r²SCAN+rVV10. Its own record lists doubts.", "r²SCAN+rVV10": 5.27, "PBEsol": 5.26, "rev-vdW-DF2": 5.08}], "agreement": {"margin": 0.05, "all methods": {"on_each_member's_sign": {"agree": 3, "disagree": 0}, "on_each_pair's_order": {"agree": 3, "disagree": 0}}, "PBEsol against r²SCAN+rVV10": {"on_each_member's_sign": {"agree": 3, "disagree": 0}, "on_each_pair's_order": {"agree": 3, "disagree": 0}, "mean_difference": 0.14, "mean_absolute_difference_as_percent_of_the_mean_size": 5.9, "mean_absolute_difference_in_changes_between_members_as_percent_of_their_mean_size": 18.9}, "rev-vdW-DF2 against r²SCAN+rVV10": {"on_each_member's_sign": {"agree": 2, "disagree": 0}, "on_each_pair's_order": {"agree": 1, "disagree": 0}, "mean_difference": -0.065, "mean_absolute_difference_as_percent_of_the_mean_size": 3.4, "mean_absolute_difference_in_changes_between_members_as_percent_of_their_mean_size": 7.8}}}, {"quantity": "energy per atom over the bulk metal, in eV", "methods_and_checks": ["Slab DFT in our DFT code, on the lowest flat and heaped clusters that a search with learned potentials and DFT found. Each semilocal method relaxed those, and any hybrid's or VASP's values are single points. A positive binding is a gain. One that breaks or much stretches a bond of the slab counts as reacted, and is used only where no other was found, or where most clusters react. A cluster is heaped if an atom sits on top of others, or stands over 1.2 Å above one and clearly further from the slab, so an upright one counts. Any other is called flat, and can be tilted, puckered or even three-dimensional. Either may be a saddle. This method missed our own marks against measurements. In r²SCAN+rVV10, dimers' binding on metals had a median error of 47% (0.09 eV; always guessing the measured median gives 34%), too strong in 6 of 14, with the right sign in 10 of 11 changes over 0.1 eV. Lone atoms' binding, nearly all on metals, had a median error of 26% (0.53 eV; always guessing the measured median gives 15%), too strong in 21 of 26, with the right sign in 48 of 62 changes over 0.1 eV. Whether the flat cluster of six is the lower gave the observed wetting in 50 of 59 pairs, and wrongly said 'wets' in 9 and 'does not wet' in 0, while guessing that metals alone are wetted gets 50. No nitride, silica or passivated face was among these. The search can miss a form's lowest cluster, and the slab, its mesh or a sheet's cell can be too small. A search of twice the effort from another seed, on 25 random pairs whose surface mostly stays intact, ended over 0.1 eV lower for 8 of 129 structures and as much higher for 1 (by at most 1.2 eV, or 11% of that one's binding against free atoms). It found 6 forms that the first hadn't, and missed 3. With a denser mesh (and a metal one layer thicker) or a wider sheet, the binding per atom of 12 clusters of four against free atoms moved by at most 0.09 eV (2%). Heaped less flat moved by at most 0.11 eV (10% of its mean size), but for one case whose new search missed the lowest heap, by 2.0 eV."], "members": [{"member": "2 atoms", "note": "A reacted structure lies 4.7 eV lower in r²SCAN+rVV10. Its own record lists doubts.", "r²SCAN+rVV10": 4.74, "PBEsol": 4.79, "rev-vdW-DF2": 4.53}, {"member": "3 atoms", "note": "Its flat form's atoms differ in height by 0.8 Å, so that form isn't a level layer. A reacted structure lies 5.2 eV lower in r²SCAN+rVV10. Its own record lists doubts.", "r²SCAN+rVV10": 4.02, "PBEsol": 3.89}, {"member": "5 atoms", "note": "Its flat form's atoms differ in height by 1.1 Å, so that form isn't a level layer. A reacted structure lies 6.1 eV lower in r²SCAN+rVV10. Its own record lists doubts.", "r²SCAN+rVV10": 3.39, "PBEsol": 3.25, "rev-vdW-DF2": 3.15}, {"member": "6 atoms", "note": "A reacted structure lies 8.4 eV lower in r²SCAN+rVV10. Its own record lists doubts.", "r²SCAN+rVV10": 2.91, "PBEsol": 2.79, "rev-vdW-DF2": 2.71}], "agreement": {"margin": 0.04, "all methods": {"on_each_member's_sign": {"agree": 4, "disagree": 0}, "on_each_pair's_order": {"agree": 6, "disagree": 0}}, "PBEsol against r²SCAN+rVV10": {"on_each_member's_sign": {"agree": 4, "disagree": 0}, "on_each_pair's_order": {"agree": 6, "disagree": 0}, "mean_difference": -0.085, "mean_absolute_difference_as_percent_of_the_mean_size": 2.9, "mean_absolute_difference_in_changes_between_members_as_percent_of_their_mean_size": 9.5}, "rev-vdW-DF2 against r²SCAN+rVV10": {"on_each_member's_sign": {"agree": 3, "disagree": 0}, "on_each_pair's_order": {"agree": 3, "disagree": 0}, "mean_difference": -0.217, "mean_absolute_difference_as_percent_of_the_mean_size": 5.9, "mean_absolute_difference_in_changes_between_members_as_percent_of_their_mean_size": 2.2}}}]}